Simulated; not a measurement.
{"reaction": "SiBr4 + SiCl4 → SiBr3Cl + SiBrCl3", "what": "Exchange of ligands in the gas: Br on Si changes places with Cl on the Si of SiCl4.", "about": "One reaction of two uncharged molecules in the gas. The first is a precursor for atomic layer or chemical vapour deposition, a fragment of one or the product of its earlier exchanges, and the other a co-reactant, etchant, by-product or radical that it may meet. Such reactions run where doses overlap, and are only analogues of those on a surface. The reaction was listed by rule, so the same pair may react faster in another way, and its molecules may never have been made. Each is taken as a monomer, though some, such as BH3 and many of Al's, dimerise. Formulas show which atoms are joined, and no multiple bonds.", "method": {"program": "PySCF 2.15.1, in Gaussian basis sets with density fitting. Elements beyond Kr have scalar-relativistic core potentials, and lighter ones no relativity.", "search": "The learned potential OrbMol-v2 searched each molecule's shapes, conformers and spins. It sought the path from random guesses with the bonds half made, and by drawing the free molecules together, and followed each saddle down on both sides. Isomers of one complex are taken to interconvert freely.", "structures": "The lowest few forms of each molecule and the lowest path's saddles were relaxed in ωB97X-D3(BJ), in def2-TZVP with def2-SVP on C and H. So were that path's intermediates, and the reactants' complex and the deepest one where the potential binds them by over 34 kJ/mol, in one whole spin. That functional also gave the harmonic vibrations (by finite differences), the dipoles, the Mayer bond orders and the Hirshfeld charges, whose free atoms are spherical, spin-restricted Hartree–Fock ones.", "energies": "Single points on those structures in def2-TZVPD, with no counterpoise correction. ωB97M-V is the main method, and each molecule has the spin that is lowest in it. Open shells are unrestricted, and so is a singlet saddle, pair's complex or molecule with a partly filled d shell, where ωB97X-D3(BJ) finds that lower. Those states were tested for stability only in that functional, from which the others start. The d⁰ molecules of Cr, Ru and Os were tested too, unless a doubt says otherwise, but are taken as open shells only where all four functionals prefer that by 8 kJ/mol or more, since exact exchange favours it. Other singlet molecules are restricted and untested. r²SCAN has no exact exchange, and usually puts barriers too low. Spin–orbit coupling is left out, but for the levels of free O, OH and halogen atoms, which are from separate first-order PBE0 runs in our DFT code.", "CCSD(T)": "On restricted Hartree–Fock orbitals with a frozen core, in def2-TZVPP, plus MP2's change on going to def2-QZVPP. It isn't extrapolated to a complete basis. Transition metals' outer s and p shells, and the d shells of Ga to Br and In to I, are correlated in these valence bases with no counterpoise correction, which overbinds their saddles and complexes (by up to 26 kJ/mol, or 39%, in a few tests in MP2).", "thermal_terms": "Ideal gases at 1 bar, of rigid rotors with unscaled harmonic vibrations, each in one conformer. The entropy of modes under about 100 cm⁻¹ is damped by Grimme's formula. All the methods share these terms.", "rates": "Transition-state theory from the free reactants over each saddle, with Eckart's tunnelling. That is in series with their meeting, as hard spheres 5 Å across, and with the products' parting, by detailed balance with such a meeting (or for a single product, with its falling apart at kT/h). They're forward rates, in the limit of high pressure, with any complex in a steady state. An error of 10 kJ/mol changes one eightfold at 300 °C. The shared entropies' error can be tenfold too, and isn't in the spread."}, "known_errors": ["Against measurements on small molecules, ωB97M-V missed three of our five marks. Its reaction enthalpies are off by 7 kJ/mol on average (8%) in 27 cases with no transition metal, which passed, and by 20 (24%) in 14 with one, which missed. Its 16 rates of abstraction are off threefold on average, which passed. Its 12 other rates are off twentyfold, and their changes between like cases by 106%, which missed. The worst are its only two of transition metals: Ti(NMe2)4 with NH3 is ten million times too slow, for no known reason, and Fe(CO)4 with H2, which changes spin, 20,000 times too fast. Its 20 activation energies are off by 7 kJ/mol (42%), which missed. In that order CCSD(T), which lacks that Ti case, is off by 6%, 16%, elevenfold, eightfold and 21%. Four more cases have no calculated rate. Nearly all the rates are of silanes and germanes, and none is of Mo, W, Ru, Rh or Ir, nor of an exchange between centres, a silylation, an addition to an oxo or a transfer of O.", "In 47 random cases with a rate, most of them small, a separate search from other random starts gave one over ten times higher in 1 (2%), by 300,000 times, and over ten times lower in 2.", "DFT refines only the potential's lowest saddle for a stage, unless that fails. "], "molecules": {"SiBr4": {"spin": "singlet", "reacting_bonds": ["Si–Br 2.18 Å, order 1.26"], "charges_e": ["Si +0.25"], "dipole_D": 0.01, "symmetry_number": 12}, "SiCl4": {"spin": "singlet", "reacting_bonds": ["Si–Cl 2.02 Å, order 1.25"], "charges_e": ["Si +0.34"], "dipole_D": 0.01, "symmetry_number": 12}, "SiBr3Cl": {"spin": "singlet", "reacting_bonds": ["Si–Cl 2.02 Å, order 1.26"], "charges_e": ["Si +0.28"], "dipole_D": 0.1, "symmetry_number": 3}, "SiBrCl3": {"spin": "singlet", "reacting_bonds": ["Si–Br 2.18 Å, order 1.25"], "charges_e": ["Si +0.32"], "dipole_D": 0.09, "symmetry_number": 3}}, "reaction_enthalpy_at_298_K_kJ_mol": {"ωB97M-V": 1.2, "PW6B95-D3(BJ)": 1.6, "PBE0-D3(BJ)": 1.4, "r²SCAN-D4": 1.3, "CCSD(T)": 1.4, "range": "0.4 kJ/mol, of values near zero", "signs": "too near zero to tell"}, "of_which_zero_point_kJ_mol": 0.0, "reaction_entropy_at_298_K_J_mol_K": 24.5, "ωB97M-V_reaction_free_energy_at_1_bar_kJ_mol": {"100 °C": -8.0, "200 °C": -10.6, "300 °C": -13.3, "400 °C": -15.9}, "paths": [{"whole_spin": "singlet", "tries": 192, "path": "The lowest found. A lower one may exist.", "stages": [{"saddle_between": "the reactants' complex and the products' complex, by descents in DFT", "imaginary_mode_cm-1": "88i", "enthalpy_over_the_free_reactants_at_298_K_kJ_mol": {"ωB97M-V": 213.7, "PW6B95-D3(BJ)": 199.9, "PBE0-D3(BJ)": 198.2, "r²SCAN-D4": 210.1, "range": "15.5 kJ/mol, 8% of their mean size", "signs": "agree"}, "of_which_zero_point_kJ_mol": 0.6, "entropy_at_298_K_J_mol_K": -161.4, "parting": ["Si–Br 2.37 Å, order 0.79", "Si–Cl 2.38 Å, order 0.64"], "forming": ["Si–Cl 2.39 Å, order 0.63", "Si–Br 2.37 Å, order 0.79"], "charge_on_the_first_reactants_atoms_e": 0.1, "structure_Å": "Br 0.00 0.00 0.00; Si -2.04 0.68 -0.44; Br -3.71 -0.72 -0.27; Br -2.70 2.96 -0.47; Br -1.86 0.80 -2.68; Cl -2.24 1.20 1.89; Si -3.51 3.20 1.75; Cl -5.20 2.15 2.12; Cl -2.41 3.88 3.32; Cl -4.33 5.02 1.15"}]}], "rates": {"°C": [100, 200, 300, 400], "log10_rate_constant_cm3_per_molecule_and_s": {"ωB97M-V": [-44.9, -38.5, -34.3, -31.3], "PW6B95-D3(BJ)": [-42.9, -37.0, -33.0, -30.2], "PBE0-D3(BJ)": [-42.7, -36.8, -32.9, -30.1], "r²SCAN-D4": [-44.4, -38.1, -34.0, -31.0], "range": [2.2, 1.7, 1.4, 1.2]}, "ωB97M-V_log10_chance_per_collision": [-35.2, -28.8, -24.7, -21.8], "ωB97M-V_limited_at_300_°C_by": "a saddle", "ωB97M-V_tunnelling_factor_at_the_highest_saddle": [1.0, 1.0, 1.0, 1.0]}, "run_times": ["search over shapes, conformers and spins, with the learned potential OrbMol-v2, 4 runs (5 atoms): 10 to 17 s each on 4 vCPUs (AMD EPYC, Intel Xeon).", "ωB97X-D3(BJ) relaxations and vibrations, and single points in four functionals, in PySCF, 4 runs (5 atoms): 105 to 312 s each on 8 vCPUs (AMD EPYC).", "search for a reaction's path, with the learned potential OrbMol-v2, 2 runs (10 atoms): 198 to 301 s each on 16 vCPUs (AMD EPYC).", "ωB97X-D3(BJ) saddle search and vibrations, and single points in four functionals, in PySCF (10 atoms): 6,456 s on 16 vCPUs (AMD EPYC).", "CCSD(T) in a triple-zeta basis, and MP2 in that and a quadruple-zeta one, in PySCF, 2 runs (5 atoms): 273 to 351 s each on 16 vCPUs (AMD EPYC).", "CCSD(T) in a triple-zeta basis, and MP2 in that and a quadruple-zeta one, in PySCF, 2 runs (5 atoms): 164 to 267 s each on 8 vCPUs (AMD EPYC)."]}